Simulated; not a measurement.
{"material": "amorphous As₂₈Sb₁₁Ge₆Se₄₃.₅Te₁₁.₆", "family": "chalcogenide glasses", "design": {"Ge": 6, "As": 28, "Sb": 11, "Si": 0, "Ga": 0, "chalcogens": {"Se": 79, "Te": 21}}, "nominal_atomic_percent": {"As": 28, "Sb": 11, "Ge": 6, "Se": 43.45, "Te": 11.55}, "method": "One small cell of this glass, which a learned potential quenched from the melt. r²SCAN-D3 in the DFT code relaxed the atoms without spin, in a cell whose volume the potential had set, and HSE06 was run on the result. A gap lies between a cell's highest filled and lowest empty levels at Γ. The gap without tail states leaves about four orbitals per hundred atoms out of each band. The formation energy is from the elements' crystals, with no correction. The quench is many orders of magnitude faster than any real melt's, and the glass has no hydrogen or pores, so a deposited film may be denser or lighter. This composition may crystallise or unmix when it is really melted. In tests r²SCAN-D3 lowered the potential's resting cells by 20 to 75 meV/atom, so the potential's structures are approximate.", "check_against_measurements": "None of these values has been checked against measurements.", "atoms_in_the_cell": {"As": 23, "Ge": 5, "Sb": 9, "Se": 36, "Te": 9}, "shows_crystalline_order": false, "formation_energy_ev_per_atom": -0.062, "r2scan_gap_ev": 0.601, "r2scan_gap_without_tail_states_ev": 1.513, "hse06_gap_ev": 0.83, "hse06_gap_without_tail_states_ev": 1.954, "relaxation": {"converged": true, "steps": 12, "energy_change_ev": -1.312, "largest_force_left_ev_per_angstrom": 0.056}, "structure_from_the_learned_potential": {"cubic_cell_side_angstrom": 13.671, "positions_angstrom": {"As": [[13.667, 2.558, 11.589], [12.448, 11.126, 7.468], [0.058, 4.76, 10.312], [7.151, 4.661, 1.486], [7.914, 7.311, 9.404], [11.814, 7.754, 8.823], [5.348, 13.407, 7.629], [6.159, 10.789, 5.236], [3.736, 4.034, 2.55], [2.392, 6.428, 4.506], [10.794, 4.721, 4.439], [12.617, 9.964, 1.983], [7.29, 7.906, 7.074], [1.583, 3.644, 1.324], [10.255, 2.105, 7.195], [0.943, 11.44, 1.956], [0.781, 3.942, 6.834], [3.677, 2.313, 12.427], [7.314, 9.984, 13.565], [2.553, 1.393, 0.798], [12.563, 1.263, 9.774], [7.45, 7.13, 1.543], [12.035, 13.399, 11.682]], "Ge": [[8.606, 3.649, 4.656], [13.178, 7.163, 13.031], [4.032, 9.356, 2.923], [9.209, 12.017, 12.042], [8.007, 0.1, 5.134]], "Sb": [[11.691, 13.11, 4.308], [4.03, 11.058, 13.662], [1.626, 1.252, 4.317], [10.154, 7.301, 1.884], [2.033, 11.757, 9.245], [6.055, 5.315, 9.47], [6.871, 1.507, 10.42], [2.917, 7.87, 9.772], [10.766, 8.563, 11.192]], "Se": [[5.708, 0.642, 5.396], [1.501, 11.538, 13.301], [3.897, 10.259, 10.273], [9.639, 10.601, 0.245], [7.131, 11.128, 11.399], [1.974, 4.435, 8.911], [4.893, 1.846, 8.753], [6.029, 8.669, 4.053], [0.236, 3.192, 3.22], [11.076, 6.247, 12.384], [0.709, 9.84, 8.037], [4.228, 11.711, 2.538], [4.622, 6.563, 11.206], [7.574, 7.665, 12.882], [10.475, 2.437, 9.581], [10.695, 9.494, 7.624], [7.095, 3.912, 11.382], [3.753, 8.555, 0.722], [0.491, 6.211, 5.958], [8.888, 1.598, 3.501], [2.254, 8.87, 4.453], [3.178, 12.579, 7.025], [13.129, 9.285, 11.989], [13.358, 0.605, 5.947], [9.195, 13.586, 7.21], [6.694, 4.794, 3.86], [1.96, 1.304, 11.028], [4.412, 1.722, 2.307], [5.312, 0.577, 12.343], [2.782, 2.991, 5.896], [4.109, 5.874, 6.179], [1.265, 5.846, 12.122], [8.195, 3.378, 6.976], [7.328, 10.286, 7.316], [4.871, 4.949, 0.646], [10.832, 11.805, 10.31]], "Te": [[12.647, 10.487, 4.692], [8.316, 11.514, 3.905], [4.559, 8.077, 7.324], [12.98, 13.504, 1.815], [10.598, 4.525, 1.85], [9.955, 5.945, 8.502], [13.612, 7.521, 1.934], [9.991, 7.193, 4.692], [9.806, 0.757, 12.725]]}}, "structure_relaxed_by_dft": {"cubic_cell_side_angstrom": 13.671, "positions_angstrom": {"As": [[13.553, 2.786, 11.583], [12.679, 11.31, 7.759], [0.057, 4.947, 10.311], [7.066, 4.627, 1.347], [7.949, 7.149, 9.231], [11.908, 7.721, 8.969], [5.621, 13.367, 7.716], [6.3, 10.707, 5.037], [3.64, 4.029, 2.781], [2.411, 6.423, 4.53], [10.784, 4.974, 4.546], [12.712, 9.897, 1.957], [7.105, 7.718, 6.976], [1.441, 3.915, 1.533], [10.145, 2.173, 7.166], [0.933, 11.445, 2.007], [0.664, 4.094, 6.932], [3.531, 2.657, 12.486], [7.228, 9.93, 13.335], [2.254, 1.67, 0.719], [12.521, 1.403, 9.772], [7.375, 7.088, 1.252], [12.135, 13.561, 11.703]], "Ge": [[8.633, 3.79, 4.651], [13.16, 7.231, 13.091], [4.155, 9.295, 2.865], [9.367, 12.033, 12.113], [8.077, 0.131, 5.034]], "Sb": [[11.623, 12.866, 4.37], [4.031, 11.059, 13.664], [1.31, 1.177, 4.44], [10.034, 7.313, 1.671], [2.339, 11.615, 9.418], [6.147, 5.09, 9.239], [6.706, 1.317, 10.652], [2.831, 7.572, 9.765], [10.685, 8.537, 11.174]], "Se": [[5.755, 0.539, 5.454], [1.582, 11.773, 13.349], [3.958, 9.867, 10.541], [9.499, 10.525, 0.303], [7.287, 11.215, 11.265], [1.983, 4.532, 8.921], [4.811, 1.636, 8.902], [6.215, 8.601, 3.887], [0.016, 3.133, 3.288], [11.139, 6.144, 12.4], [1.017, 9.98, 7.934], [4.284, 11.629, 2.592], [4.586, 6.156, 11.015], [7.497, 7.651, 12.566], [10.293, 2.282, 9.574], [11.002, 9.601, 7.774], [7.321, 3.819, 11.143], [3.795, 8.523, 0.672], [0.501, 6.363, 5.969], [9.024, 1.7, 3.528], [2.394, 8.829, 4.459], [3.568, 12.211, 7.184], [12.958, 9.384, 12.141], [13.011, 0.694, 6.048], [9.268, 13.575, 7.098], [6.694, 4.828, 3.726], [1.849, 1.569, 10.99], [3.942, 1.643, 2.454], [5.169, 0.918, 12.716], [2.543, 2.919, 6.025], [4.158, 5.847, 6.149], [1.324, 5.999, 12.107], [8.014, 3.36, 6.948], [7.564, 10.036, 7.023], [4.665, 4.932, 0.809], [11.039, 11.78, 10.407]], "Te": [[12.873, 10.385, 4.628], [8.31, 11.649, 3.633], [4.42, 8.064, 7.342], [12.797, 13.35, 1.835], [10.75, 4.615, 1.917], [10.098, 5.987, 8.25], [0.104, 7.47, 1.922], [9.907, 7.407, 4.549], [9.906, 0.828, 12.832]]}}, "run_times": ["a learned potential's quench at 0.5 K/ps in LAMMPS, 4 melts to a run, 4 runs (399 to 400 atoms): 6,671 to 8,291 s each on 4 vCPUs (AMD EPYC).", "a learned potential's quench of 6 small cells in LAMMPS (81 atoms): 256 s on 4 vCPUs (AMD EPYC).", "r²SCAN-D3 relaxation, 6 runs (81 to 83 atoms): 103 to 499 s each on 16 vCPUs (AMD EPYC).", "r²SCAN-D3 single point, 6 runs (81 to 83 atoms): 12 to 20 s each on 16 vCPUs (AMD EPYC, Intel Xeon).", "HSE06 single point, 6 runs (81 to 83 atoms): 31 to 59 s each on 16 vCPUs (AMD EPYC, Intel Xeon)."]}